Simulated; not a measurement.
{"material": "Fm-3m CsF(100) on F-43m AlP(110)", "family": "junctions of semiconductors and insulators", "design": {"substrate": "AlP", "film": "CsF", "fit": 1}, "method": "One abrupt interface between two stoichiometric slabs in vacuum, at 0 K, with the film strained to the substrate. Indices are on the axes of each space group's standard setting. Each crystal was relaxed beforehand in r²SCAN+rVV10 in VASP. The learned potential PET-MAD ranked its faces and endings, and with D3 chose the arrangement, and but for magnetic metals and some other magnets set the film's thinning and inner displacements and each slab's far face, which DFT holds as they are. r²SCAN+rVV10 in our DFT code (PAW, 480 eV, dipole correction) relaxed up to 6 Å on each side of the interface, and the same atoms of each slab alone, for up to three pairs of endings. The values are those of the pair with the highest work of separation less the cost of its two cuts, which is the potential's less what the bare slabs gain in DFT. Band edges are those of the unstrained bulk crystals in HSE06, plus any spin–orbit shift from r²SCAN in VASP, lined up by the atoms' potentials in each slab's middle, and followed to the interface along any field there.", "check_against_measurements": {"summary": "The valence offsets were compared with published measurements on 103 pairs, whatever face was measured, and the conduction offsets on 40, many of them derived from measured gaps. They were 0.91 and 0.93 eV off (root mean square). Half of the valence offsets were within 0.38 eV, but 19 missed by over 1 eV, and the worst by 3.9 eV. Sorted afterwards, those with a face that is said to be made neutral by a partly filled plane, or with a warning of a field, did no better than predicting no change, and those with a gap of over 6 eV were about 1.2 eV off. The work and the dipole are unchecked. About a fifth of the library was added after this comparison: most of its magnets, ordered alloys and semimetals, every crystal of over 24 atoms, and those with Pr, Nd or a noble gas.", "properties": {"valence offset": {"bar": "missed, with a mean error in a change of 0.92 eV, against a bar of 0.35 and 1.76 for predicting no change", "least_change_taken_as_resolved": "0.95 eV"}, "conduction offset": {"bar": "missed, with a mean error in a change of 0.70 eV, against a bar of 0.35 and 1.42 for predicting no change", "least_change_taken_as_resolved": "0.95 eV"}}}, "known_limit": "Our DFT code often warns that a k-mesh, which is shifted off Γ, lacks the crystal's symmetry. For 107 bulk crystals with that warning, the HSE06 gaps were within 0.1 eV of VASP's. Its effect on the slabs is untested.", "warnings": ["Nothing tests how far the two crystals would react in time, or whether this interface could be grown. Other faces, endings or oxygen contents can give very different values."], "caution": "Some of these results are doubtful; see the notes after them.", "substrate": {"formula": "AlP", "space_group": "F-43m", "lattice_lengths_A": [5.464, 5.464, 5.464], "face": "(110)", "cells_in_the_ending": 1, "outer_planes_before_relaxing": "AlP, AlP at 1.9 Å", "on_the_relaxed_bare_face": "each element's outermost atom lies at a depth of 0.0 Å for P and 0.6 Å for Al", "hse06_gap_eV": 2.27, "r2scan_rvv10_gap_without_spin_orbit_coupling_eV": 1.86, "spin_orbit_coupling_included": false, "bare_ionisation_energy_eV": 6.29, "bare_electron_affinity_eV": 4.03}, "film": {"formula": "CsF", "space_group": "Fm-3m", "lattice_lengths_A": [5.951, 5.951, 5.951], "face": "(100)", "cells_in_the_ending": 1, "outer_planes_before_relaxing": "CsF, CsF at 3.0 Å", "on_the_relaxed_bare_face": "each element's outermost atom lies at a depth of 0.0 Å for Cs and 0.1 Å for F", "note": "The lattice lengths are the unstrained crystal's, and the bare levels the strained film's.", "hse06_gap_eV": 7.35, "r2scan_rvv10_gap_without_spin_orbit_coupling_eV": 6.09, "spin_orbit_coupling_included": true, "bare_ionisation_energy_eV": 6.8, "bare_electron_affinity_eV": -0.54}, "fit": "6 cells of CsF(100) on 5 of AlP(110), with [01-3] along [1-11], in 105.5 Å² and 184 atoms; the film is strained by +2.6% and −3.2% in the plane and +0.4% along its normal", "values": {"valence_offset_eV": -2.24, "conduction_offset_eV": 2.84, "work_of_separation_J_per_m2": 0.49, "shortest_distance_across_A": 1.71, "interface_dipole_eV": -1.72, "alignment": "straddling (type I), with the lower conduction edge in AlP and the higher valence edge in AlP"}, "standard_errors": {}, "definitions": {"valence_offset_eV": "The film's valence edge less the substrate's.", "conduction_offset_eV": "The film's conduction edge less the substrate's.", "work_of_separation_J_per_m2": "The energy to part the interface into two relaxed slabs, with the film still strained.", "shortest_distance_across_A": "The shortest distance between an atom of the substrate and one of the film.", "interface_dipole_eV": "How far joining raises the film's levels against the substrate's, from where a common vacuum level puts them."}, "search": ["the learned potential PET-MAD, with D3's dispersion, relaxed 32 placings, and has a work of separation of 0.48 J/m² for this one", "AlP ends, before relaxing and in one cell of its face, in AlP, AlP at 1.9 Å", "CsF ends, before relaxing and in one cell of its face, in CsF, CsF at 3.0 Å"], "other_endings": [], "bonding": "shortest distance across 1.71 Å (F–Al, the film's atom first); contacts within 1.17 times their covalent radii and 0.7 Å of both atoms' shortest: F–Al 0.9 per nm² at 1.71 Å, Cs–P 5.7 per nm² at 3.58–4.01 Å, Cs–Al 1.9 per nm² at 4.04–4.11 Å", "structure": {"cell_A": [[-7.727, 5.464, 0.0], [-3.863, -10.927, 0.0], [0.0, 0.0, 53.76]], "symbols": "Al P Al P Al P Al P Al P Al P Al P Al P Al P Al P Al P Al P Al P Al P Al P Al P Al P Al P Al P Al P Al P Al P Al P Al P Al P Al P Al P Al P Al P Al P Al P Al P Al P Al P Al P Al P Al P Al P Al P Al P Al P Al P Al P Al P Al P Al P Al P Al P Al P Al P Cs F Cs F Cs F Cs F Cs F Cs F Cs F Cs F Cs F Cs F Cs F Cs F Cs F Cs F Cs F Cs F Cs F Cs F Cs F Cs F Cs F Cs F Cs F Cs F Cs F Cs F Cs F Cs F Cs F Cs F Cs F Cs F Cs F Cs F Cs F Cs F Cs F Cs F Cs F Cs F Cs F Cs F", "substrate_atoms": 100, "positions_from_the_learned_potential_A": [[-5.8, -3.14, 7.92], [-7.73, -4.24, 7.31], [-7.73, -5.46, 9.33], [-5.8, -1.36, 9.43], [-5.79, -2.75, 11.37], [-7.73, -4.12, 11.33], [-7.73, -5.46, 13.27], [-5.8, -1.37, 13.27], [-5.8, -2.73, 15.21], [-7.73, -4.1, 15.21], [-7.73, -5.46, 17.14], [-5.8, -1.37, 17.14], [-5.8, -2.73, 19.07], [-7.73, -4.1, 19.07], [-7.72, -5.48, 20.97], [-5.79, -1.38, 21.02], [-5.81, -2.74, 22.98], [-7.74, -4.1, 22.91], [-7.73, -5.89, 24.39], [-5.82, -1.51, 25.02], [-5.8, 2.33, 7.92], [-7.73, 1.22, 7.31], [-7.73, 0.0, 9.33], [-5.8, 4.1, 9.43], [-5.79, 2.72, 11.37], [-7.73, 1.34, 11.33], [-7.73, 0.0, 13.27], [-9.66, -6.83, 13.27], [-5.8, 2.73, 15.21], [-7.73, 1.37, 15.21], [-7.73, 0.0, 17.14], [-9.66, -6.83, 17.14], [-5.8, 2.73, 19.07], [-7.73, 1.37, 19.07], [-7.73, -0.02, 20.96], [-5.79, 4.08, 21.01], [-5.8, 2.75, 22.98], [-7.72, 1.38, 22.88], [-7.73, -0.4, 24.34], [-5.79, 3.94, 24.99], [-1.94, -3.14, 7.92], [-3.87, -4.24, 7.31], [-3.86, -5.46, 9.33], [-1.93, -1.36, 9.43], [-1.93, -2.75, 11.37], [-3.86, -4.12, 11.33], [-3.86, -5.46, 13.27], [-1.93, -1.37, 13.27], [-1.93, -2.73, 15.21], [-3.86, -4.1, 15.21], [-3.86, -5.46, 17.14], [-1.93, -1.37, 17.14], [-1.93, -2.73, 19.07], [-3.86, -4.1, 19.07], [-3.86, -5.48, 20.96], [-1.93, -1.38, 21.01], [-1.92, -2.71, 22.98], [-3.86, -4.08, 22.89], [-3.85, -5.86, 24.36], [-1.93, -1.5, 24.99], [-5.8, -8.6, 7.92], [-3.87, 1.22, 7.31], [-3.86, 0.0, 9.33], [-5.8, -6.83, 9.43], [-5.79, -8.21, 11.37], [-3.86, 1.34, 11.33], [-3.86, 0.0, 13.27], [-5.8, -6.83, 13.27], [-5.8, -8.2, 15.21], [-3.86, 1.37, 15.21], [-3.86, 0.0, 17.14], [-5.8, -6.83, 17.14], [-5.8, -8.2, 19.07], [-3.86, 1.37, 19.07], [-3.86, -0.0, 20.97], [-5.79, -6.86, 21.03], [-5.76, -8.21, 23.0], [-3.86, 1.38, 22.92], [-3.86, -0.46, 24.34], [-5.78, -6.94, 25.03], [-9.66, -3.14, 7.92], [-3.87, -9.7, 7.31], [-3.86, -10.92, 9.33], [-9.66, -1.36, 9.43], [-9.66, -2.75, 11.37], [-3.86, -9.59, 11.33], [0.0, 0.0, 13.27], [-9.66, -1.37, 13.27], [-9.66, -2.73, 15.21], [-3.86, -9.56, 15.21], [0.0, 0.0, 17.14], [-9.66, -1.37, 17.14], [-9.66, -2.73, 19.07], [-3.86, -9.56, 19.07], [-7.73, 5.46, 21.0], [-9.66, -1.39, 21.03], [-9.68, -2.75, 23.0], [-3.86, -9.6, 22.96], [-7.72, 5.32, 24.84], [-9.65, -1.48, 25.02], [-7.63, -0.5, 46.45], [-2.8, -5.05, 46.33], [-2.79, -5.05, 43.43], [-7.63, -0.49, 43.5], [-7.63, -0.5, 40.43], [-2.8, -5.05, 40.43], [-2.8, -5.05, 37.44], [-7.63, -0.5, 37.44], [-7.63, -0.5, 34.46], [-2.8, -5.05, 34.46], [-2.85, -5.06, 31.44], [-7.72, -0.47, 31.4], [-7.71, -0.55, 28.39], [-2.94, -5.06, 28.53], [-9.56, -5.96, 46.45], [-0.87, 0.41, 46.33], [-0.86, 0.42, 43.43], [-9.57, -5.95, 43.5], [-9.56, -5.96, 40.43], [-0.87, 0.41, 40.43], [-0.87, 0.41, 37.44], [-9.56, -5.96, 37.44], [-9.56, -5.96, 34.46], [-0.87, 0.41, 34.46], [-0.94, 0.44, 31.52], [-9.73, -5.91, 31.43], [-9.55, -5.93, 28.46], [-3.86, -10.18, 26.32], [-3.76, -7.78, 46.45], [-6.67, -6.87, 46.33], [-6.65, -6.87, 43.43], [-3.77, -7.77, 43.5], [-3.76, -7.78, 40.43], [-6.66, -6.87, 40.43], [-6.66, -6.87, 37.44], [-3.76, -7.78, 37.44], [-3.76, -7.78, 34.46], [-6.66, -6.87, 34.46], [-6.7, -6.84, 31.41], [-3.84, -7.81, 31.34], [-3.81, -7.74, 28.22], [-6.82, -6.93, 28.58], [-5.7, -4.14, 46.45], [-8.6, -3.23, 46.33], [-8.58, -3.22, 43.43], [-5.7, -4.13, 43.5], [-5.7, -4.14, 40.43], [-8.59, -3.23, 40.43], [-8.59, -3.23, 37.44], [-5.7, -4.14, 37.44], [-5.7, -4.14, 34.46], [-8.59, -3.23, 34.46], [-8.62, -3.22, 31.47], [-5.73, -4.1, 31.35], [-5.77, -4.07, 28.28], [-8.65, -3.25, 28.63], [-1.83, -2.32, 46.45], [-4.74, -1.41, 46.33], [-4.72, -1.4, 43.43], [-1.84, -2.31, 43.5], [-1.83, -2.32, 40.43], [-4.73, -1.41, 40.43], [-4.73, -1.41, 37.44], [-1.83, -2.32, 37.44], [-1.83, -2.32, 34.46], [-4.73, -1.41, 34.46], [-4.77, -1.36, 31.42], [-1.84, -2.29, 31.44], [-1.96, -2.43, 28.47], [-4.69, -1.23, 28.59], [-3.76, 1.32, 46.45], [-6.67, 2.23, 46.33], [-6.65, 2.24, 43.43], [-3.77, 1.33, 43.5], [-3.76, 1.32, 40.43], [-6.66, 2.23, 40.43], [-6.66, 2.23, 37.44], [-3.76, 1.32, 37.44], [-3.76, 1.32, 34.46], [-6.66, 2.23, 34.46], [-6.63, 2.21, 31.45], [-3.73, 1.34, 31.51], [-4.18, 1.51, 27.68], [-6.82, 2.26, 28.58]], "relaxed_positions_A": [[-5.8, -3.14, 7.92], [-7.73, -4.24, 7.31], [-7.73, -5.46, 9.33], [-5.8, -1.36, 9.43], [-5.79, -2.75, 11.37], [-7.73, -4.12, 11.33], [-7.73, -5.46, 13.27], [-5.8, -1.37, 13.27], [-5.8, -2.73, 15.21], [-7.73, -4.1, 15.21], [-7.73, -5.46, 17.14], [-5.8, -1.37, 17.14], [-5.8, -2.73, 19.07], [-7.73, -4.1, 19.07], [-7.73, -5.48, 20.98], [-5.79, -1.39, 21.03], [-5.81, -2.74, 23.01], [-7.73, -4.1, 22.93], [-7.74, -5.89, 24.44], [-5.82, -1.5, 25.03], [-5.8, 2.33, 7.92], [-7.73, 1.22, 7.31], [-7.73, 0.0, 9.33], [-5.8, 4.1, 9.43], [-5.79, 2.72, 11.37], [-7.73, 1.34, 11.33], [-7.73, 0.0, 13.27], [-9.66, -6.83, 13.27], [-5.8, 2.73, 15.21], [-7.73, 1.37, 15.21], [-7.73, 0.0, 17.14], [-9.66, -6.83, 17.14], [-5.8, 2.73, 19.07], [-7.73, 1.37, 19.07], [-7.73, -0.02, 20.97], [-5.8, 4.08, 21.01], [-5.79, 2.76, 23.01], [-7.72, 1.39, 22.89], [-7.73, -0.39, 24.36], [-5.79, 3.93, 25.02], [-1.94, -3.14, 7.92], [-3.87, -4.24, 7.31], [-3.86, -5.46, 9.33], [-1.93, -1.36, 9.43], [-1.93, -2.75, 11.37], [-3.86, -4.12, 11.33], [-3.86, -5.46, 13.27], [-1.93, -1.37, 13.27], [-1.93, -2.73, 15.21], [-3.86, -4.1, 15.21], [-3.86, -5.46, 17.14], [-1.93, -1.37, 17.14], [-1.93, -2.73, 19.07], [-3.86, -4.1, 19.07], [-3.87, -5.48, 20.98], [-1.93, -1.38, 21.01], [-1.92, -2.7, 23.0], [-3.86, -4.08, 22.9], [-3.85, -5.84, 24.41], [-1.94, -1.5, 25.0], [-5.8, -8.6, 7.92], [-3.87, 1.22, 7.31], [-3.86, 0.0, 9.33], [-5.8, -6.83, 9.43], [-5.79, -8.21, 11.37], [-3.86, 1.34, 11.33], [-3.86, 0.0, 13.27], [-5.8, -6.83, 13.27], [-5.8, -8.2, 15.21], [-3.86, 1.37, 15.21], [-3.86, 0.0, 17.14], [-5.8, -6.83, 17.14], [-5.8, -8.2, 19.07], [-3.86, 1.37, 19.07], [-3.86, -0.01, 20.98], [-5.8, -6.86, 21.03], [-5.76, -8.21, 23.03], [-3.86, 1.38, 22.93], [-3.86, -0.42, 24.4], [-5.77, -6.95, 25.05], [-9.66, -3.14, 7.92], [-3.87, -9.7, 7.31], [-3.86, -10.92, 9.33], [-9.66, -1.36, 9.43], [-9.66, -2.75, 11.37], [-3.86, -9.59, 11.33], [0.0, 0.0, 13.27], [-9.66, -1.37, 13.27], [-9.66, -2.73, 15.21], [-3.86, -9.56, 15.21], [0.0, 0.0, 17.14], [-9.66, -1.37, 17.14], [-9.66, -2.73, 19.07], [-3.86, -9.56, 19.07], [-7.72, 5.47, 21.02], [-9.66, -1.4, 21.03], [-9.68, -2.75, 23.02], [-3.86, -9.61, 22.99], [-7.72, 5.32, 24.89], [-9.65, -1.48, 25.03], [-7.69, -0.48, 46.39], [-2.86, -5.03, 46.27], [-2.85, -5.03, 43.36], [-7.7, -0.47, 43.43], [-7.69, -0.48, 40.37], [-2.86, -5.04, 40.37], [-2.86, -5.04, 37.38], [-7.69, -0.48, 37.38], [-7.69, -0.48, 34.39], [-2.86, -5.04, 34.39], [-2.89, -5.06, 31.41], [-7.72, -0.47, 31.39], [-7.7, -0.52, 28.4], [-2.93, -5.05, 28.49], [-9.62, -5.95, 46.39], [-0.93, 0.43, 46.27], [-0.92, 0.43, 43.36], [-9.63, -5.94, 43.43], [-9.62, -5.95, 40.37], [-0.93, 0.43, 40.37], [-0.93, 0.43, 37.38], [-9.62, -5.95, 37.38], [-9.62, -5.95, 34.39], [-0.93, 0.43, 34.39], [-0.96, 0.43, 31.48], [-9.72, -5.92, 31.41], [-9.5, -5.9, 28.46], [-3.87, -10.19, 26.36], [-3.83, -7.77, 46.39], [-6.73, -6.86, 46.27], [-6.71, -6.85, 43.36], [-3.83, -7.76, 43.43], [-3.82, -7.77, 40.37], [-6.72, -6.86, 40.37], [-6.72, -6.86, 37.38], [-3.82, -7.77, 37.38], [-3.82, -7.77, 34.39], [-6.72, -6.86, 34.39], [-6.72, -6.84, 31.41], [-3.84, -7.82, 31.33], [-3.8, -7.73, 28.25], [-6.75, -6.87, 28.59], [-5.76, -4.13, 46.39], [-8.66, -3.21, 46.27], [-8.65, -3.21, 43.36], [-5.76, -4.11, 43.43], [-5.76, -4.13, 40.37], [-8.65, -3.21, 40.37], [-8.65, -3.21, 37.38], [-5.76, -4.13, 37.38], [-5.76, -4.13, 34.39], [-8.65, -3.21, 34.39], [-8.63, -3.21, 31.45], [-5.74, -4.11, 31.33], [-5.77, -4.05, 28.26], [-8.65, -3.21, 28.62], [-1.89, -2.3, 46.39], [-4.8, -1.39, 46.27], [-4.78, -1.39, 43.36], [-1.9, -2.29, 43.43], [-1.89, -2.3, 40.37], [-4.79, -1.39, 40.37], [-4.79, -1.39, 37.38], [-1.89, -2.3, 37.38], [-1.89, -2.3, 34.39], [-4.79, -1.39, 34.39], [-4.8, -1.37, 31.41], [-1.86, -2.29, 31.41], [-1.97, -2.42, 28.45], [-4.71, -1.26, 28.59], [-3.83, 1.34, 46.39], [-6.73, 2.25, 46.27], [-6.71, 2.26, 43.36], [-3.83, 1.35, 43.43], [-3.82, 1.34, 40.37], [-6.72, 2.25, 40.37], [-6.72, 2.25, 37.38], [-3.82, 1.34, 37.38], [-3.82, 1.34, 34.39], [-6.72, 2.25, 34.39], [-6.67, 2.22, 31.44], [-3.75, 1.34, 31.29], [-4.14, 1.5, 28.01], [-6.82, 2.31, 28.6]], "largest_force_eV_per_A": 0.03}, "notes_on_the_results": {"warnings": ["The joined cell has rearranged, moving an atom of F in CsF by 2.3 Å, and another search could end elsewhere.", "The crystals have begun to react or mix, and the values include that. These atoms have lost at least half of their shortest bonds to their own crystal, and are bonded to the other: 1 F of CsF (from Cs to Al)."]}, "run_times": ["structure search with the learned potential PET-MAD and D3 (184 atoms): 282 s on 16 vCPUs (AMD EPYC).", "r²SCAN+rVV10 potentials and edges of a bulk crystal in our DFT code, 2 runs (2 atoms): 6 to 12 s each on 16 vCPUs (AMD EPYC).", "HSE06 band edges of a bulk crystal in our DFT code, 2 runs (2 atoms): 4 to 6 s each on 16 vCPUs (AMD EPYC).", "r²SCAN+rVV10 relaxation of a slab in our DFT code, 3 runs (84 to 184 atoms): 26 to 227 s each on 16 vCPUs (AMD EPYC, Intel Xeon).", "r²SCAN+rVV10 single point of a slab in our DFT code, 3 runs (84 to 184 atoms): 67 to 197 s each on 16 vCPUs (AMD EPYC)."]}